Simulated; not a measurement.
{"formula": "Ag2B2Se3S", "space_group": "C2", "property": "infrared spectrum", "method": {"name": "r²SCAN, from the harmonic vibrations at Γ and the Born charges", "program": "dft", "known_error": "In our tests of r²SCAN on 200 measured infrared and Raman lines of 41 crystals, half of the frequencies were within 1.6% and nine in ten within 7%, soft ones worst, but no intensity was compared with a measurement."}, "notes": ["By symmetry, the optical modes are 10A + 11B, seen in both Raman and infrared spectra.", "Only a few kinds of bond are examined in naming a mode's motion, so it may also stretch others.", "The lines are at their harmonic, transverse frequencies. Stability away from Γ wasn't calculated. Intensities are areas, averaged over directions and for a mole of the formula as it's written. A relative one has the largest as 100. Brackets give the direction of the field that is absorbed. Only the main shares of the kinetic energy are given.", "The remaining notes are on the crystal's structure and ground state.", "r²SCAN puts Cu's and Ag's filled d levels too high, so such a compound's gap is typically 0.6 to 1.1 eV too narrow, and can close."], "caution": "Some of these results are doubtful; see the notes after them.", "structure": {"cell": {"a": 10.327, "b": 5.816, "c": 5.63, "beta": 120.14}, "sites": [["Ag", "4c", 0.1112, 0, 0.8799], ["B", "4c", 0.1215, 0.4686, 0.3835], ["Se", "2a", 0, 0.6316, 0], ["Se", "4c", 0.2601, 0.2323, 0.3364], ["S", "2b", 0, 0.3084, 0.5]], "relaxed_in": "r²SCAN", "starting_structure": "a guess, made by putting other elements into a known structure and scaling its cell"}, "values": {"infrared_active_lines": 21, "strongest_line_cm-1": 604, "its_intensity_km_per_mol": 761, "total_intensity_km_per_mol": 2527, "highest_polar_longitudinal_frequency_cm-1": 647, "lines": [{"frequency_cm-1": 37, "symmetry": "A (∥ b)", "relative_intensity": 0, "raman_active": true, "kinetic_energy": "Ag 74%, Se 24%"}, {"frequency_cm-1": 38, "symmetry": "B (⊥ b)", "relative_intensity": 0, "raman_active": true, "kinetic_energy": "Ag 69%, Se 26%"}, {"frequency_cm-1": 62, "symmetry": "A (∥ b)", "relative_intensity": 0, "raman_active": true, "kinetic_energy": "Ag 95%"}, {"frequency_cm-1": 79, "symmetry": "B (⊥ b)", "relative_intensity": 3, "raman_active": true, "kinetic_energy": "Ag 55%, Se 33%"}, {"frequency_cm-1": 113, "symmetry": "B (⊥ b)", "relative_intensity": 6, "raman_active": true, "kinetic_energy": "Ag 56%, Se 37%"}, {"frequency_cm-1": 117, "symmetry": "A (∥ b)", "relative_intensity": 6, "raman_active": true, "kinetic_energy": "Ag 52%, Se 41%"}, {"frequency_cm-1": 151, "symmetry": "B (⊥ b)", "relative_intensity": 0, "raman_active": true, "kinetic_energy": "Se 74%, Ag 23%"}, {"frequency_cm-1": 165, "symmetry": "A (∥ b)", "relative_intensity": 0, "raman_active": true, "kinetic_energy": "Se 71%, Ag 28%"}, {"frequency_cm-1": 191, "symmetry": "B (⊥ b)", "relative_intensity": 2, "raman_active": true, "kinetic_energy": "Se 85%"}, {"frequency_cm-1": 208, "symmetry": "A (∥ b)", "relative_intensity": 0, "raman_active": true, "kinetic_energy": "Se 97%"}, {"frequency_cm-1": 220, "symmetry": "A (∥ b)", "relative_intensity": 0, "raman_active": true, "kinetic_energy": "Se 92%"}, {"frequency_cm-1": 223, "symmetry": "B (⊥ b)", "relative_intensity": 0, "raman_active": true, "kinetic_energy": "Se 89%"}, {"frequency_cm-1": 252, "symmetry": "B (⊥ b)", "relative_intensity": 3, "raman_active": true, "kinetic_energy": "S 78%, Se 18%"}, {"frequency_cm-1": 309, "symmetry": "A (∥ b)", "relative_intensity": 0, "raman_active": true, "kinetic_energy": "S 75%, Se 16%"}, {"frequency_cm-1": 313, "symmetry": "B (⊥ b)", "relative_intensity": 2, "raman_active": true, "kinetic_energy": "S 53%, Se 30%, B 16%"}, {"frequency_cm-1": 435, "symmetry": "B (⊥ b)", "relative_intensity": 86, "raman_active": true, "kinetic_energy": "B 87%"}, {"frequency_cm-1": 492, "symmetry": "A (∥ b)", "relative_intensity": 29, "raman_active": true, "kinetic_energy": "B 95%"}, {"frequency_cm-1": 542, "symmetry": "B (⊥ b)", "relative_intensity": 14, "raman_active": true, "kinetic_energy": "B 85%"}, {"frequency_cm-1": 546, "symmetry": "A (∥ b)", "relative_intensity": 26, "raman_active": true, "kinetic_energy": "B 98%"}, {"frequency_cm-1": 604, "symmetry": "B (⊥ b)", "relative_intensity": 100, "raman_active": true, "kinetic_energy": "B 84%", "motion": "stretches B–S"}, {"frequency_cm-1": 632, "symmetry": "A (∥ b)", "relative_intensity": 54, "raman_active": true, "kinetic_energy": "B 88%", "motion": "stretches B–S"}]}, "ground_state": {"method": "r²SCAN", "program": "dft", "energy_above_hull_meV_per_atom": 64, "magnetic_order": "none"}, "notes_on_the_results": {"notes": ["The second strongest line, at 435 cm⁻¹, is 86% as strong as the strongest, so a small error could make them change places.", "The Born charges, as means over directions and each element's atoms, are 1.18 for Ag, 1.86 for B, −1.45 for Se and −1.74 for S. A line's dipole needn't follow from the mean Born charges, since their principal values run from −2.21 to −1.00 for Se and from −2.30 to −1.18 for S.", "The remaining notes are on the crystal's structure and ground state.", "The crystal's relaxation moved far from the starting structure."]}, "run_times": {"this_property": ["r²SCAN DFPT Γ-point phonons, permittivity and Born charges with their ground state (8 atoms, 120 k-points, 6×6×6 k-mesh for the density and further k-points of its own for the field's response): 72 s on 16 vCPUs (AMD EPYC)."]}}